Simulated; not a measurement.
{"property": "segregation of a dopant, solute or vacancy to a planar fault", "host": "InN", "host_structure": "wurtzite", "fault": "inversion domain boundary of the type IDB* on (1 0 -1 0)", "guest": "interstitial He, neutral", "series": ["Interstitials at the inversion domain boundary of the type IDB* on (1 0 -1 0) in wurtzite InN"], "definition": "A segregation energy is that of the cell with the guest at a site, less that with it at the reference, 6.2 Å from the fault's middle. A negative one means that the fault binds the guest. The two elements change places across the boundary, and one side is shifted by c/2, so that as built no like atoms bond. The record is for this charge alone, which needn't be the stable one.", "method": "r²SCAN, with plane waves and PAW, in a fixed periodic cell of 288 sites, in which the faults lie 18 Å apart and the guest 10.6 Å from its images. The learned potential PET-MAD, which knows no charge, relaxed 38 starts, in the empty spheres and bonds near the fault and far from it. r²SCAN relaxed every atom from 8 starts, among them the potential's lowest forms, shaken and without symmetry. The plane waves faded out smoothly about a cutoff of 510 eV, with Gaussian smearing of 0.01 eV, and energies are taken to zero width. The k-mesh was 2×2×1, shifted off Γ. The DFT code's search for lower electronic states ran on each final structure, and included magnetic ones. HSE06 and PBEsol repeated the main sites as single points on r²SCAN's structures, at 480 and 480 eV. The structures were scaled by 0.998 for PBEsol, which brings the pure host to that functional's own volume. There is no spin–orbit coupling, and no vibration or temperature. Neighbours are listed out to 2.64 Å, or to 1.22 times the nearest one's distance if that is more.", "known_errors": "No segregation energy has been checked against a measurement. Wider or longer cells moved ten guests' energies by 0.003 eV (3%) on average, and at most by 0.019. A search with about three times the starts, and harder shakes, changed one of 32 cases drawn at random by over 0.01 eV: an interstitial H, by 0.08. None of those guests had a lone pair.", "segregation_energy_on_the_lowest_site_found_in_the_fault's_own_layers_eV": {"r2SCAN": -0.254, "HSE06": -0.255, "PBEsol": -0.246}, "agreement": "The methods agree on the sign. They span 0.009, or 4% of their mean size.", "sites": [{"height_ang": 0.0, "segregation_energy_eV": {"r2SCAN": -0.254, "HSE06": -0.255, "PBEsol": -0.246}, "r2SCAN": {"neighbours_ang": "2 N at 2.388, 2 In at 2.404, 4 N at 2.712, 4 In at 2.728", "bader_charge_e": -0.07, "gap_on_a_mesh_that_misses_the_band_edges_eV": 1.35}}, {"height_ang": 0.0, "segregation_energy_eV": {"r2SCAN": 0.046}, "r2SCAN": {"neighbours_ang": "4 N at 2.370, 4 In at 2.403, 2 N at 2.716, 2 In at 2.718", "bader_charge_e": -0.07, "gap_on_a_mesh_that_misses_the_band_edges_eV": 1.35}}, {"height_ang": 3.11, "segregation_energy_eV": {"r2SCAN": 0.001}, "r2SCAN": {"neighbours_ang": "3 N at 2.351, 1 In at 2.356, 2 In at 2.368, 1 N at 2.666, 2 N at 2.675, 1 In at 2.705, 2 In at 2.735", "bader_charge_e": -0.07, "gap_on_a_mesh_that_misses_the_band_edges_eV": 1.35}}, {"height_ang": 6.18, "role": "the reference", "stands_at_eV": 0.0, "r2SCAN": {"neighbours_ang": "3 N at 2.354, 3 In at 2.364, 2 N at 2.681, 1 N at 2.686, 3 In at 2.732", "bader_charge_e": -0.07, "gap_on_a_mesh_that_misses_the_band_edges_eV": 1.35}}, {"height_ang": -9.24, "segregation_energy_eV": {"r2SCAN": 0.002}, "r2SCAN": {"neighbours_ang": "3 N at 2.353, 3 In at 2.364, 3 N at 2.685, 3 In at 2.731", "bader_charge_e": -0.07, "gap_on_a_mesh_that_misses_the_band_edges_eV": 1.35}}], "relaxation_volume_at_the_reference_from_the_cell's_pressure_r2SCAN_ang3": 3.0, "clean_fault_r2SCAN": {"energy_mJ_per_m2": 209, "expansion_along_the_normal_ang": 0.058, "volume_for_each_site_ang3": 15.64}, "perfect_crystal_r2SCAN": {"space_group": "P6_3mc (186)", "unstrained_cell_to_which_the_indices_refer": {"a_ang": 3.548, "b_ang": 3.548, "c_ang": 5.722, "alpha": 90.0, "beta": 90.0, "gamma": 120.0}, "bulk_modulus_at_fixed_shape_and_sites_GPa": 140, "unstrained_gap_eV": 0.08}, "structures_r2SCAN": {"about": "The atoms are those nearest the guest, in Å from it, with z along the fault's normal.", "cell_ang": [[10.643, 0.0, 0.0], [0.0, 11.444, 0.0], [0.0, 0.0, 36.984]], "at_a_height_of_0.0_ang": ["He 0.000 0.000 0.000", "N 0.000 -1.077 -2.131", "N 0.000 1.077 2.131", "In 0.000 -1.108 2.134", "In 0.000 1.108 -2.134", "N 1.757 -1.763 1.075", "N 1.757 1.763 -1.075", "N -1.758 -1.762 1.075", "N -1.758 1.762 -1.075", "In 1.768 -1.762 -1.101", "In 1.768 1.762 1.101", "In -1.768 -1.762 -1.101", "In -1.768 1.762 1.101"], "at_the_reference": ["He 0.000 0.000 0.000", "N -1.796 1.111 -1.040", "N 1.796 1.111 -1.040", "N 0.000 1.111 2.075", "In 0.000 -1.082 2.101", "In -1.817 -1.082 -1.057", "In 1.817 -1.082 -1.056", "N -1.767 -1.741 1.018", "N 1.767 -1.741 1.018", "N 0.000 -1.741 -2.046", "In -1.779 1.801 1.027", "In 0.000 1.805 -2.051", "In 1.779 1.801 1.027"]}, "run_times": ["r²SCAN relaxation of the perfect crystal, in the DFT code (4 atoms): 14 s on 8 vCPUs (AMD EPYC).", "a search of a boundary's structures on the learned potential PET-MAD (48 atoms): 53 s on 16 vCPUs (AMD EPYC).", "r²SCAN relaxation of a fault, with single points of it and of the perfect crystal, in the DFT code (48 atoms): 321 s on 16 vCPUs (AMD EPYC).", "a search of a guest's sites and forms on the learned potential PET-MAD (288 atoms): 467 s on 16 vCPUs (AMD EPYC).", "r²SCAN runs of the wide cell without a guest, in the DFT code, 2 runs (288 atoms): 34 to 540 s each on 16 vCPUs (Intel Xeon).", "r²SCAN relaxation and single point of a guest at one site, in the DFT code, 7 runs (289 atoms): 29 to 31 s each on one H100.", "r²SCAN relaxation and single point of a guest at one site, in the DFT code (289 atoms): 1,683 s on 16 vCPUs (Intel Xeon).", "HSE06 single points on r²SCAN's structures, in the DFT code (289 atoms): 101 s on one H100.", "PBEsol search for the perfect crystal's volume, in the DFT code (4 atoms): 5 s on 8 vCPUs (AMD EPYC).", "PBEsol single points on r²SCAN's structures, in the DFT code, 2 runs (289 atoms): 15 to 16 s each on one H100."]}